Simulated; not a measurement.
{"property": "local vibrational modes of a defect", "host": "polar orthorhombic HfO₂", "formula": "HfO2", "defect": "N on a site of O paired with Sc on a site of Hf", "symbol": "N_O–Sc_Hf", "charge": "0", "space_group_of_the_host": "Pca2_1", "series": ["Local modes of N on a site of O paired with another defect, in polar orthorhombic HfO₂", "Local modes of N_O–Sc_Hf in polar orthorhombic HfO₂, by charge", "Local modes of N_O–Sc_Hf(0) across hosts"], "method": "Every value is calculated by DFT, and not measured, in the plane-wave PAW program VASP 6.6.1, and is in the meta-GGA r²SCAN unless it's under another method's name. The cell has 96 sites, on the lattice of r²SCAN in our DFT code, with one mean-value k-point, a cutoff of 500 eV and the PAW files Hf_sv_GW, N_GW_new, O_GW_new and Sc_sv_GW. Each run began with a rough one in PBEsol. The form and spin that it starts from were the lowest at this charge in HSE06, in a search of many sites, shapes and spins in our DFT code, on an earlier build, in which this charge is stable for some Fermi levels. That leaves out states whose carrier spreads into the host's bands. Such a search misses a lower form in about 4% of cases. r²SCAN relaxed that start, and moved the light atom (N#1) by ±0.02 Å along three axes. The other force constants began as the perfect supercell's in r²SCAN, with guessed springs for new bonds. Those that a local mode needs were then calculated, by further moves along it, until at least 95% of it lay along calculated moves. That analysis is by our own code. To compare methods, the screened hybrid HSE06 and the GGAs PBEsol and RPBE were each set to relax the defect in that cell, and to move it there along the highest of those modes, up to three (only the highest of a degenerate set), allowing for a small change in their shape. All keep that one lattice. Each method's own would change its values. There is no dispersion term, spin–orbit coupling, temperature or zero-point expansion of the lattice.", "lab_check": "For modes of heavier atoms, r²SCAN passed a check against 45 measured lines in semiconductors, with none in an oxide. It found no mode for one. Its harmonic values of the rest were 2.0% off on average and 9% at worst, and its changes between defects in one host were 8% off, with the right sign in 269 of the 270 that were over 3%. HSE06 was about 2% off, and PBEsol and RPBE 3 to 4% too low. Over both H and heavier atoms, 45 isotope shifts were 4.6% off. Most of the measured lines were read in abstracts, reviews and tables, and no mode in a gap of the host's bands was among them.", "known_error": "In 95 defects in oxides, nitrides and other crystals with wide gaps, a cell of about twice this size changed local modes by 0.5% on average and 2.6% at most, but for one that relaxed otherwise. A 2×2×2 k-mesh changed those of about 120 defects by 0.2% on average and 3% at most. Harder PAW files at 950 eV changed 115 defects' modes by 0.5% on average and 7% at most. Moving every atom changed three defects' by at most 0.2%. A mode near a band's edge can count as local in one cell and not in another, and one can be missed if it's weakly localised, above all in a gap, or if it lies mostly on a displaced neighbour. Under 1,000 cm⁻¹ HSE06's values, which come from its forces, are now and then rough. ", "definitions": "A local mode here lies outside the perfect crystal's phonon bands (over 1% above their top, or in a gap and 2.5% clear of them), and has at least 30% of its kinetic energy on the light atoms and their neighbours. The defect's other atoms may have modes of their own, which are given apart, and only where they were calculated and lie over 2% above the bands. The point group is that of the atoms within about 3 Å of the defect, to 0.05 Å. Modes that it makes degenerate are given as one, at their mean, since the cell's shape and its k-points can split them, and can lower the point group too. Wavenumbers are harmonic unless they're called anharmonic, and are for each element's commonest isotope. Whether a mode shows in infrared absorption or Raman scattering isn't calculated. A light atom's force constants and own wavenumbers are with every other atom held, along its three principal axes, and aren't lines of a spectrum. Its quartiles are those of the wavenumbers among which its kinetic energy along that axis is shared once all atoms move. Inside the host's bands these are rough, since they rest mostly on the perfect crystal's force constants, and are no sharp lines. A small v is a vacancy.", "notes": ["HSE06 has no value for a mode that may mix strongly with others in that method, or that it found unstable."], "structure_in_r²SCAN": {"shape": "One Sc lies on a 7-fold site of Hf, with 6 O at 2.01 to 2.25 Å and 1 N at 2.19 Å. One N lies 0.40 Å from a 3-fold site of O, with 1 O at 1.53 Å, 3 Hf at 2.13 to 2.88 Å and 1 Sc at 2.19 Å. Those two atoms are 2.19 Å apart. Of the host's other atoms, these have drawn apart: Hf–O from 2.14 to 3.09 Å.", "point_group": "C1", "atoms_Å": {"N#1": "0.000 0.000 0.000", "O#2": "-1.482 -0.371 -0.034", "Hf#3": "1.186 -1.567 0.812", "Sc#4": "-1.412 1.404 0.916", "Hf#5": "0.788 1.181 -1.729", "Hf#6": "-1.657 -1.529 -1.799"}, "largest_force_left_eV/Å": 0.008}, "electrons_in_r²SCAN": {"net_spin_μB": 0, "least_gap_within_one_spin_at_the_k_point_eV": 3.9, "energies_of_other_net_spins_above_it_unrelaxed_eV": {"2 μB": 3.46}}, "top_of_the_host's_phonon_bands_in_r²SCAN": "786 cm⁻¹, from the force constants of a perfect cell of 144 sites. Those lack the long-range field of the longest longitudinal optical waves, which may lie higher, or in a gap. Without that field a gap among the optical bands can also close, and a mode in it then isn't listed.", "local_modes": [{"r²SCAN_wavenumber_cm⁻¹": 799, "degeneracy": 1, "lies": "2% above the host's phonon bands, but so near them that the longest longitudinal optical waves, which the cell lacks, may reach it", "motion": "It mainly stretches O#2–N#1.", "shares_of_its_kinetic_energy": {"N#1": 0.46, "O#2": 0.31}, "moves_for_a_longest_of_1": {"N#1": "0.97 -0.22 0.09", "O#2": "-0.61 -0.40 -0.26", "Sc#4": "-0.01 0.09 0.04"}, "changes_of_bonds_with_those_moves": {"N#1–O#2": 1.59, "N#1–Hf#3": -0.76, "N#1–Sc#4": 0.81, "N#1–Hf#5": -0.16, "N#1–Hf#6": 0.49}, "isotopes_in_r²SCAN": [{"change": "¹⁵N in place of ¹⁴N at N#1", "no_value": "It then mixes with other modes, or no longer counts as local."}, {"change": "¹⁸O in place of ¹⁶O at O#2", "no_value": "It then mixes with other modes, or no longer counts as local."}], "by_method_cm⁻¹": {"r²SCAN": 799, "PBEsol": 818, "RPBE": 784}, "methods'_range_as_%_of_their_mean": 4.2}], "light_atoms_in_r²SCAN": [{"atom": "N#1", "neighbours_Å": {"O#2": 1.528, "Hf#3": 2.127, "Sc#4": 2.192, "Hf#5": 2.237, "Hf#6": 2.885}, "principal_axes": [{"axis": "-0.83 0.51 -0.23", "force_constant_eV/Å²": 23.5, "own_wavenumber_cm⁻¹": 676, "quartiles_cm⁻¹": [580, 740, 800]}, {"axis": "0.55 0.68 -0.48", "force_constant_eV/Å²": 16.6, "own_wavenumber_cm⁻¹": 568, "quartiles_cm⁻¹": [360, 610, 680]}, {"axis": "0.08 0.53 0.85", "force_constant_eV/Å²": 8.58, "own_wavenumber_cm⁻¹": 408, "quartiles_cm⁻¹": [300, 410, 460]}]}], "bonds_by_method_Å": {"N#1–O#2": {"r²SCAN": 1.528, "HSE06": 1.493, "PBEsol": 1.503, "RPBE": 1.537}}, "host_crystal": {"primitive_cell_Å": ["0.0000 5.0301 0.0000", "0.0000 0.0000 5.0588", "5.2461 0.0000 0.0000"], "supercell_matrices": {"96 sites": [[0, 0, 2], [1, 2, 0], [-2, 0, 1]]}}, "run_times": ["r²SCAN relaxation, force constants and local modes, in VASP, in the small cell (96 atoms): 2,915 s on 16 vCPUs (AMD EPYC).", "HSE06 relaxation and displacements, in VASP, in the small cell (96 atoms): 6,084 s on 32 vCPUs (AMD EPYC).", "PBEsol relaxation and displacements, in VASP, in the small cell (96 atoms): 990 s on 16 vCPUs (AMD EPYC).", "RPBE relaxation and displacements, in VASP, in the small cell (96 atoms): 1,782 s on 16 vCPUs (AMD EPYC).", "r²SCAN single point at another spin, in VASP, in the small cell (96 atoms): 317 s on 32 vCPUs (Intel Xeon)."]}